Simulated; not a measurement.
{"reaction": "Co(tmeda)Cl2 + HI → Co(tmeda)ClI + HCl", "what": "Protolysis in the gas: the I of HI takes the place of Cl on Co, and that leaves with its H.", "abbreviations": {"tmeda": "tetramethylethylenediamine, C6H16N2"}, "about": "One reaction of two uncharged molecules in the gas. The first is a precursor for atomic layer or chemical vapour deposition, a fragment of one or the product of its earlier exchanges, and the other a co-reactant, etchant, by-product or radical that it may meet. Such reactions run where doses overlap, and are only analogues of those on a surface. The reaction was listed by rule, so the same pair may react faster in another way, and its molecules may never have been made. Each is taken as a monomer, though some, such as BH3 and many of Al's, dimerise. Formulas show which atoms are joined, and no multiple bonds.", "method": {"program": "PySCF 2.15.1, in Gaussian basis sets with density fitting. Elements beyond Kr have scalar-relativistic core potentials, and lighter ones no relativity.", "search": "The learned potential OrbMol-v2 searched each molecule's shapes, conformers and spins. It sought the path from random guesses with the bonds half made, and by drawing the free molecules together, and followed each saddle down on both sides. Isomers of one complex are taken to interconvert freely.", "structures": "The lowest few forms of each molecule and the lowest path's saddles were relaxed in ωB97X-D3(BJ), in def2-TZVP with def2-SVP on C and H. So were that path's intermediates, and the reactants' complex and the deepest one where the potential binds them by over 34 kJ/mol, in one whole spin. That functional also gave the harmonic vibrations (by finite differences), the dipoles, the Mayer bond orders and the Hirshfeld charges, whose free atoms are spherical, spin-restricted Hartree–Fock ones.", "energies": "Single points on those structures in def2-TZVPD, with no counterpoise correction. ωB97M-V is the main method, and each molecule has the spin that is lowest in it. Open shells are unrestricted, and so is a singlet saddle, pair's complex or molecule with a partly filled d shell, where ωB97X-D3(BJ) finds that lower. Those states were tested for stability only in that functional, from which the others start. The d⁰ molecules of Cr, Ru and Os were tested too, unless a doubt says otherwise, but are taken as open shells only where all four functionals prefer that by 8 kJ/mol or more, since exact exchange favours it. Other singlet molecules are restricted and untested. r²SCAN has no exact exchange, and usually puts barriers too low. Spin–orbit coupling is left out, but for the levels of free O, OH and halogen atoms, which are from separate first-order PBE0 runs in our DFT code.", "thermal_terms": "Ideal gases at 1 bar, of rigid rotors with unscaled harmonic vibrations, each in one conformer. The entropy of modes under about 100 cm⁻¹ is damped by Grimme's formula. All the methods share these terms.", "rates": "Transition-state theory from the free reactants over each saddle, with Eckart's tunnelling. That is in series with their meeting, as hard spheres 5 Å across, and with the products' parting, by detailed balance with such a meeting (or for a single product, with its falling apart at kT/h). They're forward rates, in the limit of high pressure, with any complex in a steady state. An error of 10 kJ/mol changes one eightfold at 300 °C. The shared entropies' error can be tenfold too, and isn't in the spread."}, "known_errors": ["Against measurements on small molecules, ωB97M-V missed three of our five marks. Its reaction enthalpies are off by 7 kJ/mol on average (8%) in 27 cases with no transition metal, which passed, and by 20 (24%) in 14 with one, which missed. Its 16 rates of abstraction are off threefold on average, which passed. Its 12 other rates are off twentyfold, and their changes between like cases by 106%, which missed. The worst are its only two of transition metals: Ti(NMe2)4 with NH3 is ten million times too slow, for no known reason, and Fe(CO)4 with H2, which changes spin, 20,000 times too fast. Its 20 activation energies are off by 7 kJ/mol (42%), which missed. In that order CCSD(T), which lacks that Ti case, is off by 6%, 16%, elevenfold, eightfold and 21%. Four more cases have no calculated rate. Nearly all the rates are of silanes and germanes, and none is of Mo, W, Ru, Rh or Ir, nor of an exchange between centres, a silylation, an addition to an oxo or a transfer of O.", "In 47 random cases with a rate, most of them small, a separate search from other random starts gave one over ten times higher in 1 (2%), by 300,000 times, and over ten times lower in 2.", "DFT refines only the potential's lowest saddle for a stage, unless that fails. "], "molecules": {"Co(tmeda)Cl2": {"spin": "quartet", "reacting_bonds": ["Co–Cl 2.21 Å, order 0.85"], "charges_e": ["Co +0.26"], "dipole_D": 8.75, "symmetry_number": 2}, "HI": {"spin": "singlet", "reacting_bonds": ["H–I 1.61 Å, order 0.99"], "dipole_D": 0.51, "symmetry_number": 1}, "Co(tmeda)ClI": {"spin": "quartet", "reacting_bonds": ["Co–I 2.53 Å, order 0.91"], "charges_e": ["Co +0.23"], "dipole_D": 9.3, "symmetry_number": 1}, "HCl": {"spin": "singlet", "reacting_bonds": ["H–Cl 1.28 Å, order 0.99"], "dipole_D": 1.26, "symmetry_number": 1}}, "reaction_enthalpy_at_298_K_kJ_mol": {"ωB97M-V": -14.5, "PW6B95-D3(BJ)": -15.8, "PBE0-D3(BJ)": -18.1, "r²SCAN-D4": -14.7, "range": "3.6 kJ/mol, 23% of their mean size", "signs": "agree"}, "of_which_zero_point_kJ_mol": 2.7, "reaction_entropy_at_298_K_J_mol_K": -0.5, "ωB97M-V_reaction_free_energy_at_1_bar_kJ_mol": {"100 °C": -14.1, "200 °C": -13.7, "300 °C": -13.4, "400 °C": -12.9}, "paths": [{"whole_spin": "quartet", "tries": 200, "path": "The lowest found. A lower one may exist.", "stages": [{"saddle_between": "the reactants' complex and the products' complex, by descents on the potential, whose saddle is like this one", "imaginary_mode_cm-1": "324i", "enthalpy_over_the_free_reactants_at_298_K_kJ_mol": {"ωB97M-V": 4.3, "PW6B95-D3(BJ)": -6.4, "PBE0-D3(BJ)": -10.7, "r²SCAN-D4": -10.5, "range": "15.0 kJ/mol, of values near zero", "signs": "differ"}, "of_which_zero_point_kJ_mol": -1.3, "entropy_at_298_K_J_mol_K": -156.8, "parting": ["Co–Cl 2.40 Å, order 0.54", "H–I 1.83 Å, order 0.55"], "forming": ["Co–I 2.85 Å, order 0.43", "H–Cl 1.62 Å, order 0.37"], "charge_on_the_first_reactants_atoms_e": 0.08, "spin_on_them": 2.94, "structure_Å": "Co 0.00 0.00 0.00; C 2.46 -0.04 1.72; H 1.79 -0.12 2.58; H 2.62 -1.05 1.31; H 3.43 0.37 2.05; N 1.85 0.82 0.69; C 1.53 2.14 1.27; H 2.44 2.60 1.70; H 0.78 2.01 2.06; H 1.11 2.79 0.50; C 2.76 0.97 -0.47; H 3.41 1.85 -0.33; H 3.41 0.09 -0.52; C 1.97 1.11 -1.77; H 2.67 1.22 -2.62; H 1.33 2.00 -1.73; N 1.09 -0.06 -1.95; C 1.86 -1.28 -2.19; H 2.55 -1.15 -3.05; H 1.17 -2.10 -2.42; H 2.43 -1.57 -1.31; C 0.20 0.17 -3.10; H -0.52 -0.67 -3.17; H 0.78 0.21 -4.04; H -0.37 1.09 -2.96; Cl -0.02 -2.40 0.11; Cl -1.28 1.72 -0.63; I -1.24 -0.42 2.53; H -0.70 -1.79 1.45"}], "lowest_complexes_found": [{"what": "the products' complex", "enthalpy_over_the_free_reactants_at_298_K_kJ_mol": {"ωB97M-V": -44.6, "PW6B95-D3(BJ)": -47.5, "PBE0-D3(BJ)": -54.3, "r²SCAN-D4": -48.7, "range": "9.7 kJ/mol, 20% of their mean size", "signs": "agree"}, "entropy_at_298_K_J_mol_K": -135.4, "parting": ["Co–Cl 4.64 Å, order 0.00", "H–I 2.48 Å, order 0.14"], "forming": ["Co–I 2.55 Å, order 0.83", "H–Cl 1.31 Å, order 0.87"], "charge_on_the_first_reactants_atoms_e": 0.18, "spin_on_them": 2.91}]}], "rates": {"°C": [100, 200, 300, 400], "log10_rate_constant_cm3_per_molecule_and_s": {"ωB97M-V": [-15.2, -14.9, -14.7, -14.5], "PW6B95-D3(BJ)": [-13.7, -13.8, -13.8, -13.7], "PBE0-D3(BJ)": [-13.1, -13.3, -13.4, -13.4], "r²SCAN-D4": [-13.2, -13.3, -13.4, -13.4], "range": [2.1, 1.6, 1.3, 1.1]}, "ωB97M-V_log10_chance_per_collision": [-5.6, -5.4, -5.2, -5.1], "ωB97M-V_limited_at_300_°C_by": "a saddle", "ωB97M-V_tunnelling_factor_at_the_highest_saddle": [1.1, 1.1, 1.0, 1.0]}, "run_times": ["search over shapes, conformers and spins, with the learned potential OrbMol-v2, 2 runs (27 atoms): 89 to 114 s each on 16 vCPUs (AMD EPYC).", "ωB97X-D3(BJ) relaxations and vibrations, and single points in four functionals, in PySCF, 2 runs (27 atoms): 8,976 to 9,839 s each on 16 vCPUs (AMD EPYC).", "search over shapes, conformers and spins, with the learned potential OrbMol-v2, 2 runs (2 atoms): 7 to 10 s each on 4 vCPUs (AMD EPYC, Intel Xeon).", "ωB97X-D3(BJ) relaxations and vibrations, and single points in four functionals, in PySCF, 2 runs (2 atoms): 8 to 11 s each on 4 vCPUs (AMD EPYC).", "search for a reaction's path, with the learned potential OrbMol-v2, 2 runs (29 atoms): 1,065 to 1,372 s each on 16 vCPUs (AMD EPYC, Intel Xeon).", "ωB97X-D3(BJ) saddle search and vibrations, and single points in four functionals, in PySCF (29 atoms): 13,835 s on 16 vCPUs (AMD EPYC).", "ωB97X-D3(BJ) relaxation of a complex, its vibrations, and single points in four functionals, in PySCF (29 atoms): 7,368 s on 16 vCPUs (AMD EPYC)."]}